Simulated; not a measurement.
{"title": "Diffusion of Cd through MoP, as an interstitial", "series": ["Cd in conducting borides, oxides and phosphides, between the sites", "Guests in MoP, between the sites"], "method": "Plane-wave PAW DFT in our DFT code, in a neutral periodic cell of the ideal crystal, of fixed size, at 0 K, with no zero-point energy or spin–orbit coupling. The learned potential PET-OMat-S 1.0 proposed starting structures, and gives none of the values. r²SCAN relaxed them with quicker settings: a 2×2×2 k-mesh, a smearing of 0.2 eV, coarser grids, larger cores for a host's late metals, and plane waves that fade out around 390 eV. r²SCAN's energies are single points at those structures, on a 5×5×5 mesh (interpolated from a coarser one) with that cutoff at 450 eV and a search for lower electronic and magnetic states, and are extrapolated from a smearing of 0.1 eV to none. PBEsol, RPBE and optB86b-vdW gave single points on the coarse mesh, with spin only where r²SCAN has moments and with those structures stretched to each one's own lattice, and take r²SCAN's correction for the mesh.", "search": "The potential found 11 forms and tried 71 paths between them. r²SCAN then made 15 relaxations, screened the saddles that could matter by single points, and made 5 climbing-image elastic bands, from bent starts. No saddle's vibrations were calculated. The search lets the guest push out a host atom that stays near, but adds no other defect to the ideal crystal. This is diffusion through the perfect lattice, while in a real film grain boundaries are often much faster.", "definitions": "The migration barrier is the highest saddle of the lowest path found on which the guest can travel without end, over the defect's lowest form. The highest saddle over the guest's own element is the solution energy plus the barrier. The guest comes from hexagonal close-packed Cd. A relaxation volume is by how much the defect would swell the crystal at a fixed shape (which the bulk modulus also assumes), and directions are on the conventional cell's three axes.", "known_errors": "Interstitials' barriers in compounds haven't been checked against measurements. In tests, a final mesh 1.6 times as dense moved 9 barriers by 0.01 eV on average (0.4% of their size, and 0.03 eV at most), and 21 vacancies' formation energies by 0.03 eV on average (1.4% of their size, and 0.13 eV at most). Cells of twice the size moved 14 barriers by 0.09 eV on average (3.0% of their size, and 0.39 eV at most), and 12 vacancies' formation energies by 0.07 eV on average (2.3% of their size, and 0.29 eV at most). VASP in our DFT code's place moved 7 barriers by 0.01 eV on average (0.3% of their size, and 0.02 eV at most), and 4 vacancies' formation energies by 0.01 eV on average (0.3% of their size, and 0.02 eV at most). The search can miss a lower path or form. Of 53 routes that a test searched again, twice as hard and with other potentials, 4 ended with a saddle or a resting form over 0.1 eV lower, and 2 with one that much higher, by up to 23% of the barrier. ", "host": {"name": "MoP", "structure": "WC type", "space_group": "P-6m2 (187)", "r²SCAN lattice constants, Å": [3.236, 3.236, 3.181], "r²SCAN bulk modulus, GPa": 233, "supercell": "128 sites, at least 12.73 Å from their images", "formation energy, eV per atom": {"r²SCAN": -0.71, "PBEsol": -0.76, "RPBE": -0.63, "optB86b-vdW": -0.69}, "r²SCAN mean Bader charges, e": {"Mo": 0.81, "P": -0.81}, "r²SCAN chemical potentials, in eV from the pure elements'": {"Mo-rich": {"Mo": 0.0, "P": -1.41}, "P-rich": {"Mo": -1.41, "P": 0.0}}}, "values": {"migration barrier, eV": {"r²SCAN": 1.12, "PBEsol": 1.21, "RPBE": 1.27, "optB86b-vdW": 1.22}, "solution energy, eV": {"r²SCAN": 8.1, "PBEsol": 7.86, "RPBE": 7.74, "optB86b-vdW": 7.77}, "highest saddle over the guest's own element, eV": {"r²SCAN": 9.22, "PBEsol": 9.07, "RPBE": 9.01, "optB86b-vdW": 8.99}, "directions": "That barrier is for travel within the (0 0 1) plane or any equivalent.", "migration barrier in all three dimensions, eV": {"r²SCAN": 2.17, "PBEsol": 2.36, "RPBE": 2.25, "optB86b-vdW": 2.22}, "with the guest never resting on a host atom's site": {"lowest such form over the lowest of all, eV": {"r²SCAN": 0.85, "PBEsol": 1.0, "RPBE": 1.08, "optB86b-vdW": 0.97}, "migration barrier from that form, eV": {"r²SCAN": 1.32, "PBEsol": 1.36, "RPBE": 1.18, "optB86b-vdW": 1.25}}, "agreement": "r²SCAN, PBEsol, RPBE and optB86b-vdW put the migration barrier from 1.12 to 1.27 eV, a spread of 13% of r²SCAN's value."}, "rates": {"about": "Each is log₁₀ of a rate in s⁻¹, as ν exp(−E/kT) with that functional's energy. ν is 2.8 THz, the frequency in a sine-shaped well of the limiting hop's r²SCAN height, length and mass. That leaves out the entropy and the number of equivalent hops, which can add two or more decades, and an error of 0.1 eV is 0.75 decades at 400 °C.", "one interstitial's passages over the highest saddle": {"100 °C": {"r²SCAN": -2.7, "PBEsol": -3.9, "RPBE": -4.7, "optB86b-vdW": -4.0}, "400 °C": {"r²SCAN": 4.1, "PBEsol": 3.4, "RPBE": 3.0, "optB86b-vdW": 3.3}, "800 °C": {"r²SCAN": 7.2, "PBEsol": 6.8, "RPBE": 6.5, "optB86b-vdW": 6.7}}}, "the lowest form, in r²SCAN": {"form": "The guest is on a site of P, 0.04 Å from its centre. An atom of P (2.5 Å from the guest) lies off the sites, 2.2 Å from an atom of Mo.", "guest's nearest atoms' distances, Å": {"P": [2.47, 3.08, 3.17, 3.2, 3.2], "Mo": [2.58, 2.6, 2.63, 2.63, 2.73, 2.73]}, "guest's Bader charge, e": -0.06, "guest's Bader volume, Å³": 15.4, "guest's moment, μB": 0.0, "relaxation volume, Å³": 25.4, "atoms around the guest (x y z from it, Å)": "P 1.64 -0.95 1.59; Mo -1.71 0.99 -1.66; Mo -1.71 0.99 1.69; Mo 1.78 1.00 -1.65; Mo 0.02 -2.04 -1.65; Mo 1.74 1.26 1.69; Mo -0.22 -2.13 1.69; P 0.04 -0.02 -3.08; P -0.04 0.03 3.17; P -1.59 2.78 0.01; P -3.20 -0.01 0.01; P 1.65 2.87 -0.06; P -1.66 -2.86 -0.06; P 3.32 0.01 0.00; P 1.65 -2.88 0.00"}, "the highest saddle, in r²SCAN": {"on a hop in which": "an atom of P moves 1.73 Å and the guest moves 1.71 Å", "guest's nearest atoms' distances, Å": {"P": [2.28, 2.29, 2.34], "Mo": [2.54, 2.54, 2.61, 2.61, 2.74, 2.74]}, "guest's Bader charge, e": -0.1, "guest's Bader volume, Å³": 13.7, "guest's moment, μB": 0.0, "relaxation volume, Å³": 24.9, "atoms around the guest (x y z from it, Å)": "P 2.26 0.32 0.00; P -2.11 0.88 0.00; P -0.26 -2.32 0.00; Mo -0.34 1.85 1.70; Mo -0.34 1.85 -1.70; Mo 1.54 -1.33 1.64; Mo 1.54 -1.33 -1.65; Mo -1.91 -1.14 1.61; Mo -1.91 -1.14 -1.61"}, "path": {"about": "Energies here are r²SCAN's with the quicker settings, over form A, which is the lowest with the final ones. These hops can be repeated without end, and each round advances the guest by 3.24 Å along [1 1 0] on average.", "forms": {"A": {"energy, eV": 0.0, "form": "The guest is on a site of P, 0.04 Å from its centre. An atom of P (2.5 Å from the guest) lies off the sites, 2.2 Å from an atom of Mo."}, "B": {"energy, eV": 0.4, "form": "The guest is on a site of P, 0.39 Å from its centre. An atom of P (2.3 Å from the guest) lies off the sites, 2.17 Å from an atom of P."}, "C": {"energy, eV": 0.84, "form": "The guest lies off the sites, 1.87 Å from the nearest."}}, "hops": [{"from": "A", "to": "B", "in which": "an atom of P moves 1.58 Å", "top, eV": 1.01}, {"from": "B", "to": "C", "in which": "an atom of P moves 1.73 Å and the guest moves 1.71 Å", "top, eV": 1.1}, {"from": "C", "to": "B", "in which": "an atom of P moves 1.73 Å and the guest moves 1.71 Å", "top, eV": 1.1}, {"from": "B", "to": "A", "in which": "an atom of P moves 1.58 Å", "top, eV": 1.01}]}, "run_times": ["r²SCAN relaxation of the perfect supercell, in our DFT code (128 atoms): 72 s on 16 vCPUs (AMD EPYC).", "r²SCAN single points at the full cutoff, on the fine mesh with a search for lower electronic states, and on the coarse mesh, in our DFT code (128 atoms): 1,116 s on 16 vCPUs (Intel Xeon).", "single points in PBEsol, RPBE, optB86b-vdW, in our DFT code (128 atoms): 131 s on 8 vCPUs (AMD EPYC).", "relaxations of a reference crystal or molecule in each functional, in our DFT code, 8 runs (1 to 8 atoms): 5 to 62 s each on 8 vCPUs (AMD EPYC, Intel Xeon 6975P-C, Intel Xeon Platinum 8488C).", "a search for forms and paths with the learned potential PET-OMat-S 1.0, which only proposes structures (129 atoms): 1,168 s on 8 vCPUs (AMD EPYC).", "a stretch of the search for the lowest path, which is many r²SCAN relaxations and elastic bands, in our DFT code (129 atoms): 177 s on one H100.", "r²SCAN single points at the full cutoff, on the fine mesh with a search for lower electronic states, and on the coarse mesh, in our DFT code, 5 runs (129 atoms): 33 to 50 s each on one H100.", "single points in PBEsol, RPBE, optB86b-vdW, in our DFT code (129 atoms): 40 s on one H100."]}